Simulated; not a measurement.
{"title": "Ordered monolayers of R–SH (R = octyl) on bare Rh(111)", "method": "Plane-wave PAW DFT in VASP 6.6.1, at 0 K with no vibrations. rev-vdW-DF2 relaxed the structures, and r²SCAN+rVV10, optB88-vdW and BEEF-vdW are single points on those. The three vdW-DFs use VASP's recommended PAW datasets at 500 eV, and r²SCAN+rVV10 harder ones at 600 eV. The single points have real-space projectors, a dipole correction and on a metal a finer mesh of k-points than the relaxations. Smearing is Gaussian, of 0.15 eV on a metal and otherwise 0.03, and energies are extrapolated to none. At each density, rigid molecules with extended chains were packed from random starts, the learned potential PET-MAD-S with D3 relaxed and varied the best of those, and DFT relaxed the lowest few. The free molecule is the lowest of up to four conformers, with its chain extended.", "known_errors": "This kind of calculation missed our marks against measured monolayers, each of which was compared at its measured density, or else at the one with the lowest energy per molecule. For 33 layers the change of work function was off by 0.5 to 0.6 eV (69 to 87%, by the functional), mostly too negative, which is about as poor as guessing one value. Only 8 of those were measured from a clean face, and there rev-vdW-DF2 was off by 0.4 eV (56%). The tilts of 22 were off by 23° (109%), mostly too large. The thicknesses of 13 were off by 18%, and the densities of 18 by 19%, both mostly too small. The energies are unchecked. A second, harder search of 55 random layers found a packing over 0.1 eV lower for 3 of them, by up to 0.3 eV (16%). It moved their changes of work function, which depend strongly on the packing, by about 0.14 eV (12%) on average, and by up to 1.6 eV. Finer k-points moved 16 layers' energies by at most 0.02 eV (0.3% on average). The layer is a perfect crystal with at most three molecules in its cell, on a flat face. So small a cell can space the heads unevenly, which overstates a layer's crowding. A real layer has disordered chains, domains and pinholes, and may rebuild the face, as thiolates do on Cu, Ag and Au by binding adatoms. The search started from the stated form of the head, with acidic protons free to move, so another form may be lower. No barrier to forming the layer, or to its falling apart, was calculated. The energies leave out the entropy that a gas loses on binding, and any solvent, so they don't by themselves say which density forms. ", "face": {"name": "bare Rh(111)", "made": "The slab was cut from the bulk crystal, with 4 atomic layers. The lowest 2 are held at the bulk's places. It keeps the lattice constants of r²SCAN+rVV10, and was relaxed again in each layer's own cell.", "caveat": "In r²SCAN+rVV10 this slab is slightly lower with weak magnetic moments, which are probably an artefact of the functional."}, "molecule": {"formula": "C₈H₁₈S", "smiles": "SCCCCCCCC", "R": "octyl"}, "equation": "R–SH → RS* + ½ H₂", "notation": "* marks what is on the face, and a negative energy is downhill from the clean face and the gas. A tilt is from the face's normal, and the thickness runs from the clean face's highest atom to each molecule's highest, both other than H, and is averaged over the cell's molecules. The change of work function is that of the vacuum level over the face, against that under the slab.", "layers": [{"molecules_per_nm²": 5.36, "area_per_molecule_Å²": 18.6, "molecules_in_the_cell": 1, "k_points": "10×10", "energy_of_the_equation_per_molecule_eV": {"rev-vdW-DF2": -2.42, "r²SCAN+rVV10": -2.58, "optB88-vdW": -2.63, "BEEF-vdW": -1.98}, "energy_per_area_in_rev-vdW-DF2_eV_per_nm²": -13.0, "change_of_work_function_eV": {"rev-vdW-DF2": -2.0, "r²SCAN+rVV10": -1.96, "optB88-vdW": -1.94, "BEEF-vdW": -1.81}, "work_function_of_the_clean_slab_eV": {"rev-vdW-DF2": 5.46, "r²SCAN+rVV10": 5.25, "optB88-vdW": 5.46, "BEEF-vdW": 5.36}, "tilt_of_each_tail_degrees": [2], "thickness_Å": 12.2, "gauche_bonds_within_the_cell's_tails": 0, "each_molecule's_bonds_to_the_face_Å": ["S–Rh 2.29, S–Rh 2.29, S–Rh 2.78"], "packings_relaxed_with_the_potential": 50, "DFT's_other_packings_above_it_eV_per_molecule": [0.0, 0.01]}, {"molecules_per_nm²": 4.6, "area_per_molecule_Å²": 21.7, "molecules_in_the_cell": 2, "k_points": "5×9", "energy_of_the_equation_per_molecule_eV": {"rev-vdW-DF2": -2.55, "r²SCAN+rVV10": -2.75, "optB88-vdW": -2.76, "BEEF-vdW": -1.96}, "energy_per_area_in_rev-vdW-DF2_eV_per_nm²": -11.7, "change_of_work_function_eV": {"rev-vdW-DF2": -1.73, "r²SCAN+rVV10": -1.66, "optB88-vdW": -1.69, "BEEF-vdW": -1.54}, "work_function_of_the_clean_slab_eV": {"rev-vdW-DF2": 5.46, "r²SCAN+rVV10": 5.25, "optB88-vdW": 5.46, "BEEF-vdW": 5.36}, "tilt_of_each_tail_degrees": [37, 37], "thickness_Å": 10.1, "gauche_bonds_within_the_cell's_tails": 0, "each_molecule's_bonds_to_the_face_Å": ["S–Rh 2.30, S–Rh 2.32, S–Rh 2.81", "S–Rh 2.29, S–Rh 2.29"], "packings_relaxed_with_the_potential": 80, "DFT's_other_packings_above_it_eV_per_molecule": [0.01, 0.11]}, {"molecules_per_nm²": 4.02, "area_per_molecule_Å²": 24.9, "molecules_in_the_cell": 1, "k_points": "9×9", "energy_of_the_equation_per_molecule_eV": {"rev-vdW-DF2": -2.62, "r²SCAN+rVV10": -2.83, "optB88-vdW": -2.83, "BEEF-vdW": -2.02}, "energy_per_area_in_rev-vdW-DF2_eV_per_nm²": -10.5, "change_of_work_function_eV": {"rev-vdW-DF2": -1.63, "r²SCAN+rVV10": -1.57, "optB88-vdW": -1.57, "BEEF-vdW": -1.44}, "work_function_of_the_clean_slab_eV": {"rev-vdW-DF2": 5.46, "r²SCAN+rVV10": 5.24, "optB88-vdW": 5.45, "BEEF-vdW": 5.35}, "tilt_of_each_tail_degrees": [47], "thickness_Å": 9.0, "gauche_bonds_within_the_cell's_tails": 0, "each_molecule's_bonds_to_the_face_Å": ["S–Rh 2.29, S–Rh 2.29, S–Rh 2.91"], "packings_relaxed_with_the_potential": 56, "DFT's_other_packings_above_it_eV_per_molecule": [0.04, 0.06]}], "between_the_densities": {"molecules_per_nm²_with_the_lowest_energy_per_molecule": {"rev-vdW-DF2": 4.02, "r²SCAN+rVV10": 4.02, "optB88-vdW": 4.02, "BEEF-vdW": 4.02}, "one_density_is_within_0.05_eV_of_the_lowest_in_every_method": true, "energy_of_each_added_molecule_eV": {"from 4.02 to 4.60 per nm²": {"rev-vdW-DF2": -2.1, "r²SCAN+rVV10": -2.2, "optB88-vdW": -2.3, "BEEF-vdW": -1.6}, "from 4.60 to 5.36 per nm²": {"rev-vdW-DF2": -1.6, "r²SCAN+rVV10": -1.6, "optB88-vdW": -1.8, "BEEF-vdW": -2.1}}, "note": "An added molecule's energy is a small difference between two layers, which magnifies their errors several times."}, "structure_of_one_layer": {"molecules_per_nm²": 4.6, "cell_Å": [[-6.696, -6.959, 0.0], [4.018, -2.32, 0.0], [0.0, 0.0, 36.0]], "atoms_Å": ["Rh 2.68 -3.09 1.00 held", "Rh 0.00 -1.55 3.19 held", "Rh 1.34 -2.32 5.35", "Rh 2.71 -3.08 7.50", "Rh 0.00 -3.09 1.00 held", "Rh 1.34 -3.87 3.19 held", "Rh -1.33 -2.34 5.38", "Rh 0.02 -3.07 7.61", "Rh -2.68 -7.73 1.00 held", "Rh -5.36 -6.19 3.19 held", "Rh -4.00 -6.96 5.38", "Rh -2.68 -7.74 7.59", "Rh 1.34 -0.77 1.00 held", "Rh 2.68 -1.55 3.19 held", "Rh 0.00 -0.00 5.34", "Rh 1.35 -0.80 7.52", "Rh -1.34 -5.41 1.00 held", "Rh 0.00 -6.19 3.19 held", "Rh -2.68 -4.64 5.39", "Rh -1.38 -5.39 7.51", "Rh -4.02 -5.41 1.00 held", "Rh -2.68 -6.19 3.19 held", "Rh -1.34 -6.96 5.36", "Rh -4.02 -5.39 7.64", "Rh -2.68 -3.09 1.00 held", "Rh -1.34 -3.87 3.19 held", "Rh -0.00 -4.64 5.35", "Rh -2.68 -3.10 7.61", "S -5.40 -5.74 9.46", "C -5.72 -4.28 10.58", "C -4.70 -4.17 11.69", "C -5.00 -2.97 12.60", "C -3.96 -2.75 13.69", "C -4.28 -1.56 14.60", "C -3.27 -1.37 15.73", "C -3.56 -0.16 16.61", "C -2.55 0.02 17.75", "H -6.75 -4.45 10.96", "H -5.75 -3.36 9.96", "H -3.69 -4.06 11.25", "H -4.69 -5.10 12.29", "H -6.00 -3.10 13.06", "H -5.07 -2.06 11.97", "H -2.96 -2.61 13.22", "H -3.87 -3.67 14.30", "H -4.32 -0.64 13.99", "H -5.29 -1.69 15.03", "H -3.25 -2.28 16.36", "H -2.25 -1.28 15.30", "H -4.58 -0.25 17.03", "H -3.57 0.75 15.98", "H -1.53 0.12 17.35", "H -2.77 0.91 18.35", "H -2.56 -0.86 18.42", "S 0.66 -4.25 9.47", "C 2.11 -3.64 10.46", "C 1.74 -2.49 11.38", "C 2.83 -2.26 12.43", "C 2.53 -1.11 13.39", "C 3.58 -0.96 14.49", "C 3.31 0.20 15.45", "C 4.37 0.34 16.54", "C 4.10 1.50 17.50", "H 2.95 -3.36 9.79", "H 2.43 -4.54 11.02", "H 0.78 -2.71 11.89", "H 1.58 -1.57 10.78", "H 3.80 -2.09 11.93", "H 2.96 -3.20 13.02", "H 1.53 -1.25 13.84", "H 2.47 -0.17 12.81", "H 3.63 -1.90 15.07", "H 4.58 -0.84 14.04", "H 3.26 1.14 14.87", "H 2.31 0.08 15.91", "H 5.36 0.47 16.08", "H 4.43 -0.60 17.12", "H 3.13 1.38 18.01", "H 4.88 1.58 18.27", "H 4.06 2.46 16.96"]}, "run_times": ["rev-vdW-DF2 relaxation of a molecule in VASP, with the learned potential PET-MAD-S choosing the steps, 2 runs (27 atoms): 268 to 273 s each on 32 vCPUs (AMD EPYC).", "single points of a molecule in VASP, in rev-vdW-DF2, optB88-vdW, BEEF-vdW (27 atoms): 271 s on 32 vCPUs (AMD EPYC).", "single points of a molecule in VASP, in r²SCAN+rVV10 (27 atoms): 659 s on 32 vCPUs (AMD EPYC).", "rev-vdW-DF2 relaxation of a molecule in VASP, with the learned potential PET-MAD-S choosing the steps (2 atoms): 160 s on 8 vCPUs (AMD EPYC).", "single points of a molecule in VASP, in rev-vdW-DF2, optB88-vdW, BEEF-vdW (2 atoms): 206 s on 8 vCPUs (AMD EPYC).", "single points of a molecule in VASP, in r²SCAN+rVV10 (2 atoms): 183 s on 8 vCPUs (AMD EPYC).", "search over packings with the learned potential PET-MAD-S and D3, 2 runs (38 to 42 atoms): 129 to 151 s each on 16 vCPUs (Intel Xeon).", "rev-vdW-DF2 relaxation in VASP, with the learned potential PET-MAD-S choosing the steps, 13 runs (12 to 42 atoms): 808 to 3,061 s each on 16 vCPUs (AMD EPYC, Intel Xeon).", "single points in VASP, in rev-vdW-DF2, optB88-vdW, BEEF-vdW, 7 runs (12 to 42 atoms): 1,677 to 5,321 s each on 16 vCPUs (AMD EPYC, Intel Xeon).", "single points in VASP, in r²SCAN+rVV10, 6 runs (12 to 80 atoms): 1,604 to 10,234 s each on 32 vCPUs (AMD EPYC, Intel Xeon).", "single points in VASP, in rev-vdW-DF2, with spin, 2 runs (38 to 42 atoms): 999 to 1,480 s each on 16 vCPUs (AMD EPYC).", "search over packings with the learned potential PET-MAD-S and D3 (80 atoms): 503 s on 32 vCPUs (AMD EPYC).", "rev-vdW-DF2 relaxation in VASP, with the learned potential PET-MAD-S choosing the steps, 3 runs (80 atoms): 4,185 to 6,761 s each on 32 vCPUs (AMD EPYC, Intel Xeon).", "single points in VASP, in rev-vdW-DF2, optB88-vdW, BEEF-vdW (80 atoms): 6,892 s on 32 vCPUs (AMD EPYC).", "single points in VASP, in rev-vdW-DF2, with spin (80 atoms): 1,754 s on 32 vCPUs (AMD EPYC)."]}